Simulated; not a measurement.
{"film": "amorphous In–Ga–Zn oxide (In:Ga:Zn = 1:1:2)", "defect": "an added N₂ molecule", "series": "N₂ molecules in amorphous In–Ga–Zn oxide (In:Ga:Zn = 1:1:2), from site to site", "method": "Plane-wave PAW DFT in our DFT code, at the one k-point (¼, ¼, ¼) and at the film's own fixed lattice. r²SCAN found the structures, with the middle of a smooth cutoff at 330 eV in the searches and then at 540 eV. HSE06, DD-PBE0 and HISS are single points at those structures, at 510 eV. DD-PBE0 has 1/ε∞ = 0.28 of exact exchange, by the film's calculated ε∞, and HISS is a double range-separated hybrid. An even number of electrons was relaxed without spin, and then tested for a lower magnetic state in r²SCAN, but not in the hybrids. \"HSE06, relaxed\" is no single point, but has each structure converged again in HSE06. At each charge DFT relaxed starting structures about the site. Where a first round of those gave a form of the wanted sort, with an even number of electrons, a learned potential proposed more. The lowest form of that sort was taken, which needn't be the lowest in the cell. Where hops were searched, it then settled, step by step, into any lower minimum that it reaches with its charge kept, either over less than 0.2 eV or, if that minimum is no hop away, by a way no higher than its lowest hop. The film wasn't annealed about it. Only whole, neutral N₂ was searched. The first starts lay within about 3.5 Å of the chosen O, and were followed wherever they relaxed to. No dispersion correction was added, which would lower a molecule's energy in the film. Its turning and rattling are treated as harmonic vibrations, which is crude in a wide void. A formation energy counts from the free molecule at rest. The edges are from a 2×2×2 mesh through Γ. Electrons that spread over more than a quarter of the atoms are the band's, and give no value. Atoms' charges and spins, lengths and harmonic wavenumbers are r²SCAN's, the last with all but the defect's own atoms held. A free energy adds the ideal gases, those atoms' modes and an O₂'s spin states, less the chosen O's three modes for each O of the film that those atoms include or replace, and no other change in the film's vibrations or edges. To see whether the glass itself had relaxed, each of r²SCAN's forms was undone and relaxed, which can miss a gain. A form one hop away wasn't, and may include one. It's the end of a hop that was recorded, and others may end lower. In, Ga and Zn count as bonded to O, F or N within 2.65, 2.35 and 2.5 Å, and to Cl within 0.35 more. Two anions are bonded within 2.1 Å, or 2.3 with Cl. A metal's count of O leaves out an added O₂. Its bond to O is broken or made if it passes that length by 0.15 Å on both sides. Coordinates are in Å from the middle of the defect's anions, or from the O that has most of a lone hole, as are a form's distances to the chosen site and to other forms. The film's change leaves out any atom that is added or taken out, with its bonds.", "film's_making": "The film is modelled by 8 cubic, periodic and stoichiometric cells of 162 atoms, with no surface and no hydrogen of their own. A learned potential cooled each from a melt, at 30 K/ps from 1,900 to 700 K, at no pressure. Most compositions were cooled more slowly, but those like this one then tend to crystallise. r²SCAN relaxed the cells to zero pressure, though a cube keeps a shear stress of about 1 GPa, and aged them: it put a vacancy (neutral, and +2) or a proton at each O, or a hydride beside each metal atom, relaxed, undid that and relaxed again, and kept any form that was over 0.04 eV lower with no O–O or metal–metal bond. A wider search can still find lower ones. A sputtered or ALD film isn't made so, and its structure may differ.", "known_errors": "At 30 sites of ten such defects in three compositions, r²SCAN's search was repeated with up to twice the starts and other random shakes. Of their 55 forms, 51 kept their energy within 0.05 eV. The other four differed by 0.3 to 0.5 eV (20 to 35% of r²SCAN's mean gap), two each way, so a search can miss a lower form. In cells four times as large, relaxed again in r²SCAN at the lower cutoff and with no new search, 55 formation energies moved by 0.13 eV, and 39 levels by 0.12 (root mean squares; both about 9% of that gap). Those of charged added O, of two holes and of two trapped electrons moved by up to 0.5. At the same structures, 16 r²SCAN levels differed in VASP by 0.04 eV, and 47 formation energies by 0.08 (root mean squares; 3 and 6% of that gap).", "lab_check": "No energy or level of this defect in an amorphous film was compared with a measurement, so those and their trends with composition are unchecked.", "cell": {"atoms": "In18 Ga18 Zn36 O90", "side_Å": 12.73, "film's_density_g/cm³": 5.67}, "site": "cell 4, site 75, an O that was chosen beside its cell's widest void", "cell's_gap_eV": {"r²SCAN": 1.33, "HSE06": 2.48, "DD-PBE0": 3.46, "HISS": 3.37, "HSE06, relaxed": 2.56}, "charges": [{"charge": "0", "starting_structures": "27", "it_is": "an N₂ molecule", "bonds": ["N–N at 1.093 Å"], "its_anions": [{"atom": "N", "its_metals_(and_how_many_O_each_has)": "none", "Bader_charge_e": -0.04}, {"atom": "N", "its_metals_(and_how_many_O_each_has)": "In at 2.57 Å (5 O)", "Bader_charge_e": -0.05}], "from_the_chosen_site_Å": 2.46, "film's_change": {"furthest_move": "O by 0.74 Å", "move_over_0.5_Å": "1 O", "bonds_made": "1 Zn–O"}, "atoms_within_3.5_Å_xyz": "N 0.31 0.44 -0.07; N -0.31 -0.44 0.07; O 0.51 0.35 -2.63; O -0.85 2.47 0.96; O 2.54 -1.02 -0.48; O -1.15 -0.04 2.72; Ga 1.93 -0.70 -2.19; O 0.62 -2.23 1.99; In -1.48 -2.14 1.61; Zn 2.96 0.17 0.96; O 1.77 0.98 2.46; O -2.96 -1.10 0.53; In 1.11 2.70 1.47; O -1.53 -2.32 -1.76; Ga -1.79 1.60 2.31; Zn 1.96 -2.68 0.46", "its_own_atoms'_wavenumbers_cm⁻¹": [2389, 277, 239, 219, 163, 136], "formation_energy_eV": {"r²SCAN": 0.84, "HSE06": 1.25, "DD-PBE0": 1.22, "HISS": 1.21, "HSE06, relaxed": 1.24}, "to_add_for_a_free_energy_eV": {"against": "1 bar of N₂", "100 °C": 0.61}}], "note_on_the_runs": "A run of rough relaxations has up to four, with the time of all and the steps of the longest.", "run_times": ["rough r²SCAN relaxations of a search, in our DFT code, 8 runs (162 to 164 atoms): 67 to 1,341 s each on 4 vCPUs (AMD EPYC, Intel Xeon).", "relaxations with a learned potential, and not DFT (164 atoms): 9 s on one shared H100.", "r²SCAN relaxation and single point, in our DFT code, 2 runs (162 to 164 atoms): 222 to 236 s each on 8 vCPUs (AMD EPYC).", "single points in HSE06, DD-PBE0, HISS, with the search for lower states, in our DFT code (164 atoms): 51 s on one H100.", "HSE06 relaxation and single point, in our DFT code (164 atoms): 24 s on one H100.", "r²SCAN force constants by finite differences, in our DFT code, 2 runs (162 to 164 atoms): 356 to 641 s each on 8 vCPUs (AMD EPYC, Intel Xeon).", "the molecule N₂ in each method, with its modes, in our DFT code (2 atoms): 185 s on 8 vCPUs (Intel Xeon).", "rough r²SCAN relaxations of a search, in our DFT code (162 atoms): 8 s on one H200.", "r²SCAN relaxation and single point, in our DFT code (162 atoms): 12 s on one H200.", "single points in HSE06, DD-PBE0, HISS, with the search for lower states, in our DFT code (162 atoms): 41 s on one H200.", "HSE06 relaxation and single point, in our DFT code (162 atoms): 25 s on one H200.", "single points in r²SCAN, HSE06, DD-PBE0, HISS, with the search for lower states, in our DFT code (162 atoms): 126 s on one H200.", "single points in HSE06, with the search for lower states, in our DFT code (162 atoms): 39 s on one H200."]}